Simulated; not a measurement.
{"material": "I4₁/a BaMoO₄(101) on Pca2₁ ZrO₂(100)", "family": "junctions of semiconductors and insulators", "design": {"substrate": "ZrO2 Pca2_1", "film": "BaMoO4", "fit": 1}, "method": "One abrupt interface between two stoichiometric slabs in vacuum, at 0 K, with the film strained to the substrate. Indices are on the axes of each space group's standard setting. Each crystal was relaxed beforehand in r²SCAN+rVV10 in VASP. The learned potential PET-MAD ranked its faces and endings, and with D3 chose the arrangement, and but for magnetic metals and some other magnets set the film's thinning and inner displacements and each slab's far face, which DFT holds as they are. r²SCAN+rVV10 in our DFT code (PAW, 480 eV, dipole correction) relaxed up to 6 Å on each side of the interface, and the same atoms of each slab alone, for up to three pairs of endings. The values are those of the pair with the highest work of separation less the cost of its two cuts, which is the potential's less what the bare slabs gain in DFT. Band edges are those of the unstrained bulk crystals in HSE06, plus any spin–orbit shift from r²SCAN in VASP, lined up by the atoms' potentials in each slab's middle, and followed to the interface along any field there.", "check_against_measurements": {"summary": "The valence offsets were compared with published measurements on 103 pairs, whatever face was measured, and the conduction offsets on 40, many of them derived from measured gaps. They were 0.91 and 0.93 eV off (root mean square). Half of the valence offsets were within 0.38 eV, but 19 missed by over 1 eV, and the worst by 3.9 eV. Sorted afterwards, those with a face that is said to be made neutral by a partly filled plane, or with a warning of a field, did no better than predicting no change, and those with a gap of over 6 eV were about 1.2 eV off. The work and the dipole are unchecked. About a fifth of the library was added after this comparison: most of its magnets, ordered alloys and semimetals, every crystal of over 24 atoms, and those with Pr, Nd or a noble gas.", "properties": {"valence offset": {"bar": "missed, with a mean error in a change of 0.92 eV, against a bar of 0.35 and 1.76 for predicting no change", "least_change_taken_as_resolved": "0.95 eV"}, "conduction offset": {"bar": "missed, with a mean error in a change of 0.70 eV, against a bar of 0.35 and 1.42 for predicting no change", "least_change_taken_as_resolved": "0.95 eV"}}}, "known_limit": "Our DFT code often warns that a k-mesh, which is shifted off Γ, lacks the crystal's symmetry. For 107 bulk crystals with that warning, the HSE06 gaps were within 0.1 eV of VASP's. Its effect on the slabs is untested.", "warnings": ["Nothing tests how far the two crystals would react in time, or whether this interface could be grown. Other faces, endings or oxygen contents can give very different values."], "caution": "Some of these results are doubtful; see the notes after them.", "substrate": {"formula": "ZrO2", "space_group": "Pca2_1", "lattice_lengths_A": [5.272, 5.064, 5.085], "face": "(100)", "cells_in_the_ending": 1, "outer_planes_before_relaxing": "O, O at 0.5 Å, Zr at 1.1 Å, Zr at 1.4 Å (the cut goes through a plane of O₂, and leaves it partly filled, with O)", "on_the_relaxed_bare_face": "each element's outermost atom lies at a depth of 0.0 Å for O and 1.0 Å for Zr", "hse06_gap_eV": 5.5, "r2scan_rvv10_gap_without_spin_orbit_coupling_eV": 4.39, "spin_orbit_coupling_included": true, "bare_ionisation_energy_eV": 8.53, "bare_electron_affinity_eV": 3.03}, "film": {"formula": "BaMoO4", "space_group": "I4_1/a", "lattice_lengths_A": [5.588, 5.588, 12.626], "face": "(101)", "cells_in_the_ending": 1, "outer_planes_before_relaxing": "BaO, O at 0.5 Å, O at 1.0 Å, MoO at 1.4 Å", "on_the_relaxed_bare_face": "each element's outermost atom lies at a depth of 0.0 Å for O, 0.1 Å for Ba and 1.1 Å for Mo", "note": "The lattice lengths are the unstrained crystal's, and the bare levels the strained film's.", "hse06_gap_eV": 5.52, "r2scan_rvv10_gap_without_spin_orbit_coupling_eV": 4.45, "spin_orbit_coupling_included": true, "bare_ionisation_energy_eV": 6.64, "bare_electron_affinity_eV": 1.12}, "fit": "2 cells of BaMoO₄(101) on 3 of ZrO₂(100), with [1-1-1] along [011], in 77.3 Å² and 222 atoms; the film is strained by +4.4% and −4.1% in the plane and +0.4% along its normal", "values": {"valence_offset_eV": -0.19, "conduction_offset_eV": -0.16, "work_of_separation_J_per_m2": 0.64, "shortest_distance_across_A": 2.2, "interface_dipole_eV": -2.08, "alignment": "staggered (type II), with the lower conduction edge in BaMoO₄ and the higher valence edge in ZrO₂"}, "standard_errors": {}, "definitions": {"valence_offset_eV": "The film's valence edge less the substrate's.", "conduction_offset_eV": "The film's conduction edge less the substrate's.", "work_of_separation_J_per_m2": "The energy to part the interface into two relaxed slabs, with the film still strained.", "shortest_distance_across_A": "The shortest distance between an atom of the substrate and one of the film.", "interface_dipole_eV": "How far joining raises the film's levels against the substrate's, from where a common vacuum level puts them."}, "search": ["the learned potential PET-MAD, with D3's dispersion, relaxed 32 placings, and has a work of separation of 0.65 J/m² for this one", "ZrO₂ ends, before relaxing and in one cell of its face, in O, O at 0.5 Å, Zr at 1.1 Å, Zr at 1.4 Å (the cut goes through a plane of O₂, and leaves it partly filled, with O)", "BaMoO₄ ends, before relaxing and in one cell of its face, in BaO, O at 0.5 Å, O at 1.0 Å, MoO at 1.4 Å"], "other_endings": [], "bonding": "shortest distance across 2.20 Å (O–Zr, the film's atom first); contacts within 1.17 times their covalent radii and 0.7 Å of both atoms' shortest: O–Zr 2.6 per nm² at 2.20–2.24 Å, Ba–O 5.2 per nm² at 2.54–3.16 Å", "structure": {"cell_A": [[5.064, 5.085, 0.0], [-10.128, 5.085, 0.0], [0.0, 0.0, 53.76]], "symbols": "O O Zr Zr O O O O Zr Zr O O O O Zr Zr O O O O Zr Zr O O O O Zr Zr O O O O Zr Zr O O O O Zr Zr O O O O Zr Zr O O O O Zr Zr O O O O Zr Zr O O O O Zr Zr O O O O Zr Zr O O O O Zr Zr O O O O Zr Zr O O O O Zr Zr O O O O Zr Zr O O O O Zr Zr O O O O Zr Zr O O O O Zr Zr O O O O Zr Zr O O O O Zr Zr O O Ba O O O Mo O O Mo O O O Ba Ba O O O Mo O O Mo O O O Ba Ba O O O Mo O O Mo O O O Ba Ba O O O Mo O O Mo O O O Ba Ba O O O Mo O O Mo O O O Ba Ba O O O Mo O O Mo O O O Ba Ba O O O Mo O O Mo O O O Ba Ba O O O Mo O O Mo O O O Ba", "substrate_atoms": 126, "positions_from_the_learned_potential_A": [[-5.04, 3.84, 7.36], [-2.56, 6.23, 7.54], [-3.85, 7.64, 8.31], [-1.23, 5.04, 8.47], [-2.32, 8.57, 9.16], [-4.97, 6.35, 9.42], [-4.95, 8.89, 9.96], [-2.3, 5.95, 10.29], [-1.21, 7.63, 10.91], [-3.87, 5.06, 11.19], [-2.86, 8.4, 11.79], [-0.18, 6.35, 12.21], [-5.25, 3.8, 12.53], [-2.89, 5.79, 13.0], [-3.88, 7.64, 13.54], [-1.18, 5.09, 13.86], [-2.17, 8.34, 14.4], [-4.87, 6.36, 14.92], [-4.87, 8.9, 15.11], [-2.17, 5.79, 15.64], [-1.18, 7.64, 16.17], [-3.88, 5.09, 16.5], [-2.89, 8.34, 17.03], [-0.19, 6.36, 17.56], [-5.26, 3.81, 17.74], [-2.89, 5.79, 18.27], [-3.88, 7.64, 18.81], [-1.18, 5.09, 19.13], [-2.17, 8.34, 19.67], [-4.88, 6.34, 20.14], [-4.89, 8.91, 20.49], [-2.23, 5.8, 20.88], [-1.27, 7.54, 21.44], [-3.9, 5.08, 21.82], [-2.77, 8.53, 22.35], [0.02, 6.52, 22.73], [-5.02, 4.03, 23.64], [-2.66, 6.09, 23.43], [-3.86, 7.63, 24.05], [-1.07, 5.29, 24.29], [-2.64, 8.74, 25.14], [-5.01, 6.7, 25.4], [-5.04, 8.92, 7.36], [-7.62, 6.23, 7.54], [1.22, 2.55, 8.31], [-6.3, 5.04, 8.47], [2.74, 3.48, 9.16], [0.1, 1.27, 9.42], [0.11, 3.8, 9.96], [-7.36, 5.95, 10.29], [-6.28, 7.63, 10.91], [-8.94, 5.06, 11.19], [2.21, 3.31, 11.79], [-5.24, 6.35, 12.21], [-5.25, 8.89, 12.53], [-7.95, 5.79, 13.0], [1.18, 2.55, 13.54], [-6.24, 5.09, 13.86], [2.89, 3.25, 14.4], [0.19, 1.27, 14.92], [0.19, 3.81, 15.11], [-7.24, 5.79, 15.64], [-6.24, 7.64, 16.17], [-8.95, 5.09, 16.5], [2.17, 3.25, 17.03], [-5.26, 6.36, 17.56], [-5.26, 8.9, 17.74], [-7.95, 5.79, 18.27], [1.18, 2.55, 18.81], [-6.24, 5.09, 19.13], [2.89, 3.25, 19.67], [0.17, 1.27, 20.11], [0.21, 3.84, 20.45], [-7.28, 5.88, 20.9], [-6.29, 7.63, 21.48], [-8.92, 5.12, 21.76], [2.28, 3.39, 22.41], [-5.13, 6.45, 22.7], [-5.25, 9.04, 23.37], [-7.72, 5.98, 23.72], [1.1, 2.4, 24.14], [-6.24, 5.15, 24.8], [2.11, 3.68, 25.23], [-0.24, 1.43, 25.34], [0.03, 3.84, 7.36], [2.51, 6.23, 7.54], [-3.85, 2.55, 8.31], [3.83, 5.04, 8.47], [-2.32, 3.48, 9.16], [0.1, 6.35, 9.42], [-4.95, 3.8, 9.96], [2.77, 5.95, 10.29], [-1.21, 2.54, 10.91], [1.19, 5.06, 11.19], [-2.86, 3.31, 11.79], [-0.18, 1.26, 12.21], [-0.18, 3.8, 12.53], [2.17, 5.79, 13.0], [-3.88, 2.55, 13.54], [3.88, 5.09, 13.86], [-2.17, 3.25, 14.4], [0.19, 6.36, 14.92], [-4.87, 3.81, 15.11], [2.89, 5.79, 15.64], [-1.18, 2.55, 16.17], [1.18, 5.09, 16.5], [-2.89, 3.25, 17.03], [-0.19, 1.27, 17.56], [-0.19, 3.81, 17.74], [2.17, 5.79, 18.27], [-3.88, 2.55, 18.81], [3.88, 5.09, 19.13], [-2.17, 3.25, 19.67], [0.16, 6.35, 20.14], [-4.93, 3.8, 20.55], [2.88, 5.86, 20.91], [-1.17, 2.57, 21.46], [1.25, 5.1, 21.8], [-2.81, 3.36, 22.4], [0.02, 1.39, 22.61], [-0.13, 3.91, 23.14], [2.42, 5.98, 23.67], [-3.65, 2.58, 24.26], [3.69, 4.89, 24.78], [-2.2, 3.79, 25.15], [0.09, 6.5, 25.33], [3.64, 4.98, 46.29], [-3.88, 9.42, 46.4], [1.45, 3.68, 46.18], [-6.18, 6.58, 45.55], [-0.1, 3.66, 45.36], [-0.5, 1.94, 45.06], [-5.66, 8.91, 44.12], [-6.18, 7.22, 43.92], [-7.61, 4.48, 43.77], [-7.78, 7.33, 43.16], [2.54, 6.26, 42.93], [0.24, 0.73, 42.65], [1.59, 4.27, 41.39], [-5.76, 8.81, 41.15], [-0.54, 2.74, 40.9], [-8.38, 5.63, 40.41], [-4.65, 7.91, 40.1], [2.4, 6.24, 39.83], [2.38, 2.97, 39.08], [-8.29, 6.39, 38.81], [-4.57, 8.67, 38.5], [0.26, 1.39, 38.01], [-7.18, 5.49, 37.76], [3.19, 4.95, 37.52], [-0.48, 3.43, 36.25], [2.29, 2.89, 36.02], [-5.15, 6.99, 35.76], [4.74, 4.79, 35.28], [-6.72, 7.08, 34.96], [-7.27, 5.41, 34.7], [0.31, 2.14, 33.94], [-0.24, 0.47, 33.68], [-6.64, 7.84, 33.36], [3.25, 5.64, 32.88], [-9.25, 4.66, 32.63], [1.12, 4.11, 32.39], [-5.09, 7.64, 31.13], [0.21, 2.18, 30.85], [-7.25, 6.12, 30.71], [2.96, 3.8, 29.84], [-8.81, 6.25, 29.89], [-4.35, 9.68, 29.64], [-1.72, 1.36, 28.86], [2.93, 4.8, 28.37], [1.47, 1.8, 28.27], [1.29, 4.88, 27.82], [4.03, 4.39, 26.96], [-0.74, 3.28, 27.41], [-3.96, 4.98, 46.29], [-1.35, 4.34, 46.4], [-6.15, 3.68, 46.18], [1.41, 6.58, 45.55], [-2.63, 8.75, 45.36], [-3.04, 7.03, 45.06], [-3.13, 3.82, 44.12], [-3.65, 2.13, 43.92], [-0.01, 4.48, 43.77], [-0.18, 7.33, 43.16], [-5.06, 6.26, 42.93], [-2.3, 5.81, 42.65], [-6.0, 4.27, 41.39], [-3.23, 3.72, 41.15], [-3.07, 7.82, 40.9], [-0.78, 5.63, 40.41], [-2.12, 2.83, 40.1], [-5.19, 6.24, 39.83], [-5.22, 2.97, 39.08], [-0.69, 6.39, 38.81], [-2.03, 3.59, 38.5], [-2.27, 6.47, 38.01], [0.42, 5.49, 37.76], [-4.4, 4.95, 37.52], [-3.01, 8.52, 36.25], [-5.3, 2.89, 36.02], [-2.61, 1.91, 35.76], [-2.85, 4.79, 35.28], [0.87, 7.08, 34.96], [0.33, 5.41, 34.7], [-2.22, 7.23, 33.94], [-2.77, 5.56, 33.68], [-4.11, 2.76, 33.36], [-4.35, 5.64, 32.88], [-1.66, 4.66, 32.63], [-6.48, 4.11, 32.39], [-2.55, 2.6, 31.11], [-2.39, 7.15, 30.86], [0.4, 6.22, 30.67], [-5.32, 3.91, 29.84], [-1.2, 6.26, 29.87], [-1.63, 4.56, 29.69], [-4.42, 6.3, 28.7], [-4.85, 4.63, 28.29], [-1.25, 6.89, 28.24], [-6.12, 4.68, 26.96], [-3.46, 3.81, 27.69], [-3.42, 8.4, 27.53]], "relaxed_positions_A": [[-5.04, 3.84, 7.36], [-2.56, 6.23, 7.54], [-3.85, 7.64, 8.31], [-1.23, 5.04, 8.47], [-2.32, 8.57, 9.16], [-4.97, 6.35, 9.42], [-4.95, 8.89, 9.96], [-2.3, 5.95, 10.29], [-1.21, 7.63, 10.91], [-3.87, 5.06, 11.19], [-2.86, 8.4, 11.79], [-0.18, 6.35, 12.21], [-5.25, 3.8, 12.53], [-2.89, 5.79, 13.0], [-3.88, 7.64, 13.54], [-1.18, 5.09, 13.86], [-2.17, 8.34, 14.4], [-4.87, 6.36, 14.92], [-4.87, 8.9, 15.11], [-2.17, 5.79, 15.64], [-1.18, 7.64, 16.17], [-3.88, 5.09, 16.5], [-2.89, 8.34, 17.03], [-0.19, 6.36, 17.56], [-5.26, 3.81, 17.74], [-2.89, 5.79, 18.27], [-3.88, 7.64, 18.81], [-1.18, 5.09, 19.13], [-2.17, 8.34, 19.67], [-4.88, 6.34, 20.13], [-4.88, 8.91, 20.49], [-2.22, 5.8, 20.89], [-1.25, 7.55, 21.45], [-3.89, 5.08, 21.83], [-2.77, 8.52, 22.35], [0.02, 6.51, 22.73], [-5.02, 4.04, 23.64], [-2.67, 6.07, 23.45], [-3.87, 7.63, 24.05], [-1.06, 5.29, 24.29], [-2.64, 8.73, 25.15], [-5.0, 6.7, 25.41], [-5.04, 8.92, 7.36], [-7.62, 6.23, 7.54], [1.22, 2.55, 8.31], [-6.3, 5.04, 8.47], [2.74, 3.48, 9.16], [0.1, 1.27, 9.42], [0.11, 3.8, 9.96], [-7.36, 5.95, 10.29], [-6.28, 7.63, 10.91], [-8.94, 5.06, 11.19], [2.21, 3.31, 11.79], [-5.24, 6.35, 12.21], [-5.25, 8.89, 12.53], [-7.95, 5.79, 13.0], [1.18, 2.55, 13.54], [-6.24, 5.09, 13.86], [2.89, 3.25, 14.4], [0.19, 1.27, 14.92], [0.19, 3.81, 15.11], [-7.24, 5.79, 15.64], [-6.24, 7.64, 16.17], [-8.95, 5.09, 16.5], [2.17, 3.25, 17.03], [-5.26, 6.36, 17.56], [-5.26, 8.9, 17.74], [-7.95, 5.79, 18.27], [1.18, 2.55, 18.81], [-6.24, 5.09, 19.13], [2.89, 3.25, 19.67], [0.18, 1.27, 20.11], [0.21, 3.84, 20.44], [-7.27, 5.88, 20.9], [-6.28, 7.63, 21.48], [-8.91, 5.11, 21.76], [2.28, 3.37, 22.41], [-5.12, 6.45, 22.69], [-5.25, 9.04, 23.37], [-7.72, 5.98, 23.74], [1.08, 2.38, 24.15], [-6.24, 5.14, 24.82], [2.05, 3.71, 25.22], [-0.26, 1.42, 25.33], [0.03, 3.84, 7.36], [2.51, 6.23, 7.54], [-3.85, 2.55, 8.31], [3.83, 5.04, 8.47], [-2.32, 3.48, 9.16], [0.1, 6.35, 9.42], [-4.95, 3.8, 9.96], [2.77, 5.95, 10.29], [-1.21, 2.54, 10.91], [1.19, 5.06, 11.19], [-2.86, 3.31, 11.79], [-0.18, 1.26, 12.21], [-0.18, 3.8, 12.53], [2.17, 5.79, 13.0], [-3.88, 2.55, 13.54], [3.88, 5.09, 13.86], [-2.17, 3.25, 14.4], [0.19, 6.36, 14.92], [-4.87, 3.81, 15.11], [2.89, 5.79, 15.64], [-1.18, 2.55, 16.17], [1.18, 5.09, 16.5], [-2.89, 3.25, 17.03], [-0.19, 1.27, 17.56], [-0.19, 3.81, 17.74], [2.17, 5.79, 18.27], [-3.88, 2.55, 18.81], [3.88, 5.09, 19.13], [-2.17, 3.25, 19.67], [0.17, 6.36, 20.14], [-4.94, 3.81, 20.54], [2.89, 5.85, 20.91], [-1.17, 2.57, 21.46], [1.26, 5.09, 21.81], [-2.82, 3.35, 22.39], [0.03, 1.39, 22.61], [-0.13, 3.91, 23.13], [2.43, 5.98, 23.66], [-3.65, 2.58, 24.26], [3.67, 4.87, 24.79], [-2.2, 3.78, 25.14], [0.1, 6.51, 25.33], [3.64, 4.99, 46.23], [-3.88, 9.43, 46.34], [1.45, 3.69, 46.13], [-6.18, 6.59, 45.5], [-0.1, 3.67, 45.3], [-0.5, 1.95, 45.0], [-5.66, 8.92, 44.07], [-6.18, 7.23, 43.87], [-7.61, 4.48, 43.71], [-7.78, 7.33, 43.1], [2.54, 6.27, 42.87], [0.24, 0.73, 42.59], [1.59, 4.27, 41.33], [-5.76, 8.81, 41.09], [-0.54, 2.75, 40.84], [-8.38, 5.63, 40.35], [-4.65, 7.92, 40.04], [2.4, 6.25, 39.78], [2.38, 2.98, 39.02], [-8.29, 6.4, 38.75], [-4.57, 8.68, 38.44], [0.26, 1.4, 37.95], [-7.18, 5.5, 37.7], [3.19, 4.96, 37.47], [-0.48, 3.44, 36.2], [2.29, 2.89, 35.96], [-5.15, 7.0, 35.71], [4.74, 4.8, 35.22], [-6.72, 7.08, 34.91], [-7.27, 5.42, 34.65], [0.31, 2.15, 33.89], [-0.24, 0.48, 33.62], [-6.64, 7.85, 33.31], [3.25, 5.65, 32.82], [-9.26, 4.67, 32.57], [1.12, 4.12, 32.33], [-5.1, 7.62, 31.08], [0.2, 2.19, 30.79], [-7.25, 6.09, 30.63], [2.94, 3.79, 29.84], [-8.83, 6.25, 29.84], [-4.4, 9.68, 29.6], [-1.72, 1.34, 28.84], [2.92, 4.78, 28.37], [1.46, 1.79, 28.22], [1.29, 4.87, 27.84], [4.01, 4.36, 26.95], [-0.75, 3.28, 27.41], [-3.96, 4.99, 46.23], [-1.35, 4.35, 46.34], [-6.15, 3.69, 46.13], [1.41, 6.59, 45.5], [-2.63, 8.75, 45.3], [-3.04, 7.04, 45.0], [-3.13, 3.83, 44.07], [-3.65, 2.14, 43.87], [-0.01, 4.48, 43.71], [-0.18, 7.33, 43.1], [-5.06, 6.27, 42.87], [-2.3, 5.82, 42.59], [-6.0, 4.27, 41.33], [-3.23, 3.73, 41.09], [-3.07, 7.83, 40.84], [-0.78, 5.63, 40.35], [-2.12, 2.83, 40.04], [-5.19, 6.25, 39.78], [-5.22, 2.98, 39.02], [-0.69, 6.4, 38.75], [-2.04, 3.6, 38.44], [-2.27, 6.48, 37.95], [0.41, 5.5, 37.7], [-4.4, 4.96, 37.47], [-3.01, 8.53, 36.2], [-5.3, 2.89, 35.96], [-2.61, 1.91, 35.71], [-2.85, 4.8, 35.22], [0.87, 7.08, 34.91], [0.33, 5.42, 34.65], [-2.23, 7.23, 33.89], [-2.77, 5.56, 33.62], [-4.11, 2.76, 33.31], [-4.35, 5.65, 32.82], [-1.66, 4.67, 32.57], [-6.48, 4.12, 32.33], [-2.57, 2.61, 31.07], [-2.39, 7.17, 30.79], [0.4, 6.22, 30.63], [-5.31, 3.9, 29.83], [-1.19, 6.27, 29.82], [-1.64, 4.57, 29.64], [-4.39, 6.27, 28.69], [-4.84, 4.61, 28.29], [-1.2, 6.91, 28.19], [-6.12, 4.69, 26.97], [-3.47, 3.76, 27.68], [-3.39, 8.37, 27.55]], "largest_force_eV_per_A": 0.036}, "notes_on_the_results": {"warnings": ["ZrO₂'s bare levels, and so the dipole, are those of its partly filled plane, and may be far from a real surface's. So may the line-up, where the crystals hardly bond."]}, "run_times": ["structure search with the learned potential PET-MAD and D3 (222 atoms): 469 s on 16 vCPUs (AMD EPYC).", "r²SCAN+rVV10 potentials and edges of a bulk crystal in our DFT code, 2 runs (12 atoms): 6 to 8 s each on 16 vCPUs (AMD EPYC, Intel Xeon).", "HSE06 band edges of a bulk crystal in our DFT code, 2 runs (12 atoms): 8 to 9 s each on 16 vCPUs (AMD EPYC).", "r²SCAN+rVV10 relaxation of a slab in our DFT code, 3 runs (96 to 222 atoms): 244 to 3,143 s each on 16 vCPUs (Intel Xeon).", "r²SCAN+rVV10 single point of a slab in our DFT code, 3 runs (96 to 222 atoms): 46 to 189 s each on 16 vCPUs (AMD EPYC, Intel Xeon)."]}